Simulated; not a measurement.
{"series": "Adsorption of H2O on H-ended Si, beyond DFT", "what_changes": "the face", "about": "These values are gathered from the members' own records, and the series may have further members that aren't given here. A pair of members is compared in the methods that have both. The methods disagree on it if two put it in opposite orders, each by more than any stated margin, and it's otherwise too close to tell if one is within that margin. Signs are counted likewise. A percentage is null where the mean size is within the margin. Agreement between methods doesn't show that they're right.", "quantities": [{"quantity": "adsorption energy, in eV", "methods_and_checks": ["Plane-wave PAW DFT, with one adsorbate in a periodic slab's cell. A learned potential proposed the poses, r²SCAN+rVV10 relaxed the best, and the other functionals took its lowest structure, which they relaxed again on metals and left as it was elsewhere, so another form may be lower in them. Each value is for the lowest structure found in which the adsorbate stays whole, counted from the clean slab and the free adsorbate, and is negative for binding. A member that reacted in every start, or in effect in its lowest structure, is missing. Reactions weren't searched for and no barrier was calculated, so a member with no remark on a lower product may be only metastable too. Members can also differ in their cell, as each one's coverage shows, and unlike surfaces in their slab's thickness and in how fully they're ended. The methods beyond DFT are single points on r²SCAN+rVV10's structures. The RPA takes the whole slab and PBEsol's orbitals, and rSE adds renormalised single excitations. A CCSD(T)-corrected value is RPA+rSE's on the slab, or failing that r²SCAN+rVV10's, plus CCSD(T)'s difference from it on a capped cluster."], "members": [{"member": "Si(100)-(2×1), with one H on each dimer atom", "note": "0.8 per nm²; no bond to the surface; in r²SCAN+rVV10 its class is unchecked against measurements; in CCSD(T) its class is unchecked against measurements", "CCSD(T)-corrected": -0.21, "RPA+rSE": -0.26, "RPA": -0.14, "r²SCAN+rVV10": -0.25, "rev-vdW-DF2": -0.21, "RPBE-D3": -0.18, "HSE06-D3": -0.23, "ωB97M-V": -0.26}, {"member": "Si(110), with one H on each top Si atom", "note": "0.8 per nm²; no bond to the surface; in r²SCAN+rVV10 its class is unchecked against measurements; in CCSD(T) its class is unchecked against measurements", "CCSD(T)-corrected": -0.11, "RPA+rSE": -0.13, "RPA": -0.07, "r²SCAN+rVV10": -0.14, "rev-vdW-DF2": -0.12, "RPBE-D3": -0.12, "HSE06-D3": -0.12, "ωB97M-V": -0.14}, {"member": "Si(111), with one H on each top Si atom", "note": "0.9 per nm²; no bond to the surface; in r²SCAN+rVV10 its class is unchecked against measurements; in CCSD(T) its class is unchecked against measurements", "CCSD(T)-corrected": -0.09, "RPA+rSE": -0.11, "RPA": -0.05, "r²SCAN+rVV10": -0.11, "rev-vdW-DF2": -0.11, "RPBE-D3": -0.1, "HSE06-D3": -0.12, "ωB97M-V": -0.11}], "agreement": {"margin": 0.05, "all methods": {"on_each_member's_sign": {"agree": 2, "disagree": 0, "too_close_to_tell": 1}, "on_each_pair's_order": {"agree": 2, "disagree": 0, "too_close_to_tell": 1}}, "RPA+rSE against CCSD(T)-corrected": {"on_each_member's_sign": {"agree": 3, "disagree": 0}, "on_each_pair's_order": {"agree": 2, "disagree": 0, "too_close_to_tell": 1}, "mean_difference": -0.03, "mean_absolute_difference_as_percent_of_the_mean_size": 22.0, "mean_absolute_difference_in_changes_between_members_as_percent_of_their_mean_size": 25.0}, "RPA against CCSD(T)-corrected": {"on_each_member's_sign": {"agree": 2, "disagree": 0, "too_close_to_tell": 1}, "on_each_pair's_order": {"agree": 2, "disagree": 0, "too_close_to_tell": 1}, "mean_difference": 0.05, "mean_absolute_difference_as_percent_of_the_mean_size": 36.6, "mean_absolute_difference_in_changes_between_members_as_percent_of_their_mean_size": 25.0}, "r²SCAN+rVV10 against CCSD(T)-corrected": {"on_each_member's_sign": {"agree": 3, "disagree": 0}, "on_each_pair's_order": {"agree": 2, "disagree": 0, "too_close_to_tell": 1}, "mean_difference": -0.03, "mean_absolute_difference_as_percent_of_the_mean_size": 22.0, "mean_absolute_difference_in_changes_between_members_as_percent_of_their_mean_size": 16.7}, "rev-vdW-DF2 against CCSD(T)-corrected": {"on_each_member's_sign": {"agree": 3, "disagree": 0}, "on_each_pair's_order": {"agree": 2, "disagree": 0, "too_close_to_tell": 1}, "mean_difference": -0.01, "mean_absolute_difference_as_percent_of_the_mean_size": 7.3, "mean_absolute_difference_in_changes_between_members_as_percent_of_their_mean_size": 16.7}, "RPBE-D3 against CCSD(T)-corrected": {"on_each_member's_sign": {"agree": 3, "disagree": 0}, "on_each_pair's_order": {"agree": 2, "disagree": 0, "too_close_to_tell": 1}, "mean_difference": 0.00333, "mean_absolute_difference_as_percent_of_the_mean_size": 12.2, "mean_absolute_difference_in_changes_between_members_as_percent_of_their_mean_size": 33.3}, "HSE06-D3 against CCSD(T)-corrected": {"on_each_member's_sign": {"agree": 3, "disagree": 0}, "on_each_pair's_order": {"agree": 2, "disagree": 0, "too_close_to_tell": 1}, "mean_difference": -0.02, "mean_absolute_difference_as_percent_of_the_mean_size": 14.6, "mean_absolute_difference_in_changes_between_members_as_percent_of_their_mean_size": 16.7}, "ωB97M-V against CCSD(T)-corrected": {"on_each_member's_sign": {"agree": 3, "disagree": 0}, "on_each_pair's_order": {"agree": 2, "disagree": 0, "too_close_to_tell": 1}, "mean_difference": -0.0333, "mean_absolute_difference_as_percent_of_the_mean_size": 24.4, "mean_absolute_difference_in_changes_between_members_as_percent_of_their_mean_size": 25.0}}}]}